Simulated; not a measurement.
{"series": "Adsorption of GaMe3 on hydroxylated HfO₂, beyond DFT", "what_changes": "its form and face", "about": "These values are gathered from the members' own records, and the series may have further members that aren't given here. A pair of members is compared in the methods that have both. The methods disagree on it if two put it in opposite orders, each by more than any stated margin, and it's otherwise too close to tell if one is within that margin. Signs are counted likewise. A percentage is null where the mean size is within the margin. Agreement between methods doesn't show that they're right.", "quantities": [{"quantity": "adsorption energy, in eV", "methods_and_checks": ["Plane-wave PAW DFT, with one adsorbate in a periodic slab's cell. A learned potential proposed the poses, r²SCAN+rVV10 relaxed the best, and the other functionals took its lowest structure, which they relaxed again on metals and left as it was elsewhere, so another form may be lower in them. Each value is for the lowest structure found in which the adsorbate stays whole, counted from the clean slab and the free adsorbate, and is negative for binding. A member that reacted in every start, or in effect in its lowest structure, is missing. Reactions weren't searched for and no barrier was calculated, so a member with no remark on a lower product may be only metastable too. Members can also differ in their cell, as each one's coverage shows, and unlike surfaces in their slab's thickness and in how fully they're ended. The methods beyond DFT are single points on r²SCAN+rVV10's structures. The RPA takes the whole slab and PBEsol's orbitals, and rSE adds renormalised single excitations. A CCSD(T)-corrected value is RPA+rSE's on the slab, or failing that r²SCAN+rVV10's, plus CCSD(T)'s difference from it on a capped cluster."], "members": [{"member": "hydroxylated monoclinic HfO₂(-111), with 2.3 terminal OH and 2.3 bridging OH per nm²", "note": "0.8 per nm²; Ga bonded to the surface's O at 2.07 Å; in r²SCAN+rVV10 its class is unchecked against measurements; in RPA+rSE its class is unchecked against measurements", "RPA+rSE": -1.33, "RPA": -1.1, "r²SCAN+rVV10": -1.34, "rev-vdW-DF2": -0.99, "RPBE-D3": -0.95, "HSE06-D3": -1.36, "ωB97M-V": -1.35}, {"member": "amorphous HfO₂ with 6.7 OH per nm²", "note": "0.8 per nm²; Ga bonded to the surface's O at 2.05 Å; in r²SCAN+rVV10 its class is unchecked against measurements; in RPA+rSE its class is unchecked against measurements", "RPA+rSE": -1.09, "RPA": -0.95, "r²SCAN+rVV10": -1.17, "rev-vdW-DF2": -0.88, "RPBE-D3": -0.88, "HSE06-D3": -1.23, "ωB97M-V": -1.12}], "agreement": {"margin": 0.05, "all methods": {"on_each_member's_sign": {"agree": 2, "disagree": 0}, "on_each_pair's_order": {"agree": 1, "disagree": 0}}, "RPA against RPA+rSE": {"on_each_member's_sign": {"agree": 2, "disagree": 0}, "on_each_pair's_order": {"agree": 1, "disagree": 0}, "mean_difference": 0.185, "mean_absolute_difference_as_percent_of_the_mean_size": 15.3, "mean_absolute_difference_in_changes_between_members_as_percent_of_their_mean_size": 37.5}, "r²SCAN+rVV10 against RPA+rSE": {"on_each_member's_sign": {"agree": 2, "disagree": 0}, "on_each_pair's_order": {"agree": 1, "disagree": 0}, "mean_difference": -0.045, "mean_absolute_difference_as_percent_of_the_mean_size": 3.7, "mean_absolute_difference_in_changes_between_members_as_percent_of_their_mean_size": 29.2}, "rev-vdW-DF2 against RPA+rSE": {"on_each_member's_sign": {"agree": 2, "disagree": 0}, "on_each_pair's_order": {"agree": 1, "disagree": 0}, "mean_difference": 0.275, "mean_absolute_difference_as_percent_of_the_mean_size": 22.7, "mean_absolute_difference_in_changes_between_members_as_percent_of_their_mean_size": 54.2}, "RPBE-D3 against RPA+rSE": {"on_each_member's_sign": {"agree": 2, "disagree": 0}, "on_each_pair's_order": {"agree": 1, "disagree": 0}, "mean_difference": 0.295, "mean_absolute_difference_as_percent_of_the_mean_size": 24.4, "mean_absolute_difference_in_changes_between_members_as_percent_of_their_mean_size": 70.8}, "HSE06-D3 against RPA+rSE": {"on_each_member's_sign": {"agree": 2, "disagree": 0}, "on_each_pair's_order": {"agree": 1, "disagree": 0}, "mean_difference": -0.085, "mean_absolute_difference_as_percent_of_the_mean_size": 7.0, "mean_absolute_difference_in_changes_between_members_as_percent_of_their_mean_size": 45.8}, "ωB97M-V against RPA+rSE": {"on_each_member's_sign": {"agree": 2, "disagree": 0}, "on_each_pair's_order": {"agree": 1, "disagree": 0}, "mean_difference": -0.025, "mean_absolute_difference_as_percent_of_the_mean_size": 2.1, "mean_absolute_difference_in_changes_between_members_as_percent_of_their_mean_size": 4.2}}}]}